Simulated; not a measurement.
{"formula": "Sc5GeBi2", "space_group": "Pnma", "property": "orbital make-up of the electronic states", "method": {"name": "r²SCAN, with Löwdin's projections of the states", "program": "our DFT code", "known_error": "In our tests on 61 crystals, our DFT code and VASP agreed within 0.05 eV on a centre and 1 point on a share nine times in ten, but another choice of orbitals often changes a share by 10 to 60% of itself, and typically moves a centre by 0.1 eV, or by 0.3 for an early metal's d and 0.7 for a metal's p."}, "notes": ["Our DFT code projects the states on free atoms' orbitals, made orthogonal by Löwdin's method, and our own script averages over energy, so counts and shares are approximate.", "A shell's centre is the mean energy of the middle 80% of its filled states, over all its element's atoms, and its marks are the means around their 10% and 90% points. Its count includes its share of the bonds, so a formally empty shell has one too.", "Energies are from the Fermi level, and states are counted down to −17 eV. A shell may have gaps between its marks, so its centre is a mean and needn't be a level. Weight in a distant band can pull a mark far out, and the centre too.", "Densities of states are of both spins, and are converged to about 5%, except beside narrow peaks and in dips. Those at the Fermi level are averaged over about 0.1 eV, so beside a steep edge they take in its tail.", "The rest of the states lies in shells that aren't named, such as most elements' outer s, or in no orbital, as between the atoms. Most metals' empty p shells aren't projected on, so their neighbours' counts and shares take in part of that weight.", "The d shell of Sc is wide enough to take in part of the neighbours' states, so its weight in the filled states and at the Fermi level can be too high.", "These states are calculated without spin–orbit coupling, which would split Bi 6p."], "caution": "The crystal's structure or ground state is in some doubt; see the notes after the results.", "structure": {"cell": {"a": 11.265, "b": 8.709, "c": 7.564}, "sites": [["Sc", "4c", 0.003, 0.25, 0.037], ["Sc", "4c", 0.2154, 0.25, 0.333], ["Sc", "4c", 0.2917, 0.25, 0.859], ["Sc", "8d", 0.0615, 0.0579, 0.6817], ["Ge", "4c", 0.4753, 0.25, 0.0927], ["Bi", "8d", 0.1742, 0.5107, 0.0681]], "relaxed_in": "r²SCAN", "starting_structure": "a guess, made by putting other elements into another crystal's structure, and relaxing or resizing it with learned potentials"}, "values": {"filled_shells": {"Sc 3d": {"electrons_per_atom": 1.9, "centre_eV": -1.63, "lower_mark_eV": -5.1, "upper_mark_eV": -0.2}, "Ge 4s": {"electrons_per_atom": 1.5, "centre_eV": -8.76, "lower_mark_eV": -8.9, "upper_mark_eV": -6.9}, "Ge 4p": {"electrons_per_atom": 3.5, "centre_eV": -2.39, "lower_mark_eV": -4.2, "upper_mark_eV": -1.4}, "Bi 6s": {"electrons_per_atom": 1.6, "centre_eV": -11.66, "lower_mark_eV": -12.1, "upper_mark_eV": -10.3}, "Bi 6p": {"electrons_per_atom": 4.0, "centre_eV": -3.25, "lower_mark_eV": -4.7, "upper_mark_eV": -1.8}}, "states_at_the_fermi_level_per_eV_per_atom": 0.71, "mean_states_per_eV_per_atom_in_ranges_from_the_fermi_level": {"−1.5 to 0 eV": 0.46, "−0.3 to 0 eV": 0.69, "0 to 0.3 eV": 0.73, "0 to 1.5 eV": 0.89}, "shares_at_the_fermi_level_percent": {"Sc 3d": 88, "Bi 6p": 2, "Ge 4p": 2, "the rest": 8}, "states_at_the_fermi_level_per_eV_per_atom_of_its_element": {"Sc 3d": 1.01, "Ge 4s": 0.006, "Ge 4p": 0.088, "Bi 6s": 0.004, "Bi 6p": 0.065}}, "ground_state": {"method": "r²SCAN", "program": "our DFT code", "energy_above_hull_meV_per_atom": 0, "magnetic_order": "ferromagnetic", "kind_of_order_is_decided_in_this_method": false}, "notes_on_the_results": {"notes": ["Within 1.5 eV of the Fermi level the density of states, per eV and atom and averaged over about 0.1 eV, is highest (1.18) at the upper end of that range. Within 1.5 eV of the Fermi level it is lowest (0.027) at −1.10 eV.", "The remaining notes are on the crystal's structure and ground state.", "The magnetic order is undecided, since the lowest states are too close to rank with confidence. DFT often gives a metal weak moments that the real one lacks, so this one's may not be real."]}, "run_times": {"this_property": ["Our DFT code, r²SCAN single point with density of states (32 atoms, 80 k-points, 432-point k-mesh for the density of states, spin-polarised): 7.4 min on 16 vCPUs (Intel Xeon)."]}}